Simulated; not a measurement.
{"series": "Wet etching by H₃O⁺ (hydrolysis), with 3 further water molecules: Si(OH)₂ in a ring of O and SiH₂", "what_changes": "the ring's size", "about": "These values are gathered from the members' own records, and the series may have further members that aren't given here. A pair of members is compared in the methods that have both. The methods disagree on it if two put it in opposite orders, each by more than any stated margin, and it's otherwise too close to tell if one is within that margin. Signs are counted likewise. A percentage is null where the mean size is within the margin. Agreement between methods doesn't show that they're right.", "quantities": [{"quantity": "the free-energy barrier at 25 °C, in kJ/mol, as the largest rise from the separate reactants, their complex or an intermediate", "methods_and_checks": ["Each cluster is a free molecule, whose name gives the bond that breaks after a dash, or as atoms 1 and 2 of its SMILES, and one step's rate isn't a film's etch rate. The functionals' values are def2-TZVPD single points by PySCF 2.15.1, in SMD water unless another continuum is named, on B3LYP-D4's structures, which a learned potential proposed, and with B3LYP-D4's vibrations. Any CCSD(T) is Psi4 1.11's DLPNO, with MP2's correction to the basis limit and ωB97M-V's solvation. The separate reactants are the cluster alone, and the etchant with its waters, each at 1 mol/L but for water, which is pure. Every method's barrier is along the path whose top is the lowest found by ωB97M-V, though it may start from a minimum beside that path, and every method's highest free energy is on that same path, which needn't be the lowest by the other methods. These calculations missed their check against measurements. ωB97M-V's barriers are 13 kJ/mol (17%) off on average for molecules in water, and order 49 of 53 clearly different pairs rightly, but its differences are about as far off as the measured ones are large. Against films' etch rates it's 27 kJ/mol (30%) off for Si, Ge and their compounds, and 44 (54%) too low for metals' oxides. It orders only 24 of 35 clear pairs of films rightly, and wrongly makes nitride faster than silica in dilute HF, and Ge slower than Si in H₂O₂.", "H₃O⁺ has to stay beside the bond, and one of its own few waters attacks, so its barrier is probably higher than in a bath. ", "Water's own path also runs in such a bath, so a barrier above water's doesn't mean that this etchant slows the step."], "members": [{"member": "Si(OH)₂–O in the ring Si(OH)₂O(SiH₂O)", "note": "Associative.", "PBE0-D3(BJ)": 48.0, "r²SCAN-D4": 45.9, "LC-ωPBE-D3(BJ)": 52.3, "CCSD(T)": 54.5, "ωB97M-V in C-PCM": 53.7}, {"member": "Si(OH)₂–O in the ring Si(OH)₂O(SiH₂O)₂", "note": "Associative.", "PBE0-D3(BJ)": 94.9, "r²SCAN-D4": 89.0, "LC-ωPBE-D3(BJ)": 95.7, "ωB97M-V in C-PCM": 93.8}, {"member": "Si(OH)₂–O in the ring Si(OH)₂O(SiH₂O)₃", "note": "Associative.", "PBE0-D3(BJ)": 89.5, "r²SCAN-D4": 87.8, "LC-ωPBE-D3(BJ)": 87.8, "ωB97M-V in C-PCM": 97.5}, {"member": "Si(OH)₂–O in the ring Si(OH)₂O(SiH₂O)₄", "note": "Associative.", "PBE0-D3(BJ)": 86.3, "r²SCAN-D4": 82.3, "LC-ωPBE-D3(BJ)": 84.2, "ωB97M-V in C-PCM": 94.5}]}, {"quantity": "the path's highest free energy above the separate reactants at 25 °C, in kJ/mol", "methods_and_checks": ["Each cluster is a free molecule, whose name gives the bond that breaks after a dash, or as atoms 1 and 2 of its SMILES, and one step's rate isn't a film's etch rate. The functionals' values are def2-TZVPD single points by PySCF 2.15.1, in SMD water unless another continuum is named, on B3LYP-D4's structures, which a learned potential proposed, and with B3LYP-D4's vibrations. Any CCSD(T) is Psi4 1.11's DLPNO, with MP2's correction to the basis limit and ωB97M-V's solvation. The separate reactants are the cluster alone, and the etchant with its waters, each at 1 mol/L but for water, which is pure. Every method's barrier is along the path whose top is the lowest found by ωB97M-V, though it may start from a minimum beside that path, and every method's highest free energy is on that same path, which needn't be the lowest by the other methods. These calculations missed their check against measurements. ωB97M-V's barriers are 13 kJ/mol (17%) off on average for molecules in water, and order 49 of 53 clearly different pairs rightly, but its differences are about as far off as the measured ones are large. Against films' etch rates it's 27 kJ/mol (30%) off for Si, Ge and their compounds, and 44 (54%) too low for metals' oxides. It orders only 24 of 35 clear pairs of films rightly, and wrongly makes nitride faster than silica in dilute HF, and Ge slower than Si in H₂O₂.", "H₃O⁺ has to stay beside the bond, and one of its own few waters attacks, so its barrier is probably higher than in a bath. ", "Water's own path also runs in such a bath, so a barrier above water's doesn't mean that this etchant slows the step."], "members": [{"member": "Si(OH)₂–O in the ring Si(OH)₂O(SiH₂O)", "PBE0-D3(BJ)": 48.0, "r²SCAN-D4": 45.9, "LC-ωPBE-D3(BJ)": 52.3, "CCSD(T)": 54.5, "ωB97M-V in C-PCM": 53.7}, {"member": "Si(OH)₂–O in the ring Si(OH)₂O(SiH₂O)₂", "PBE0-D3(BJ)": 94.9, "r²SCAN-D4": 89.0, "LC-ωPBE-D3(BJ)": 95.7, "ωB97M-V in C-PCM": 93.8}, {"member": "Si(OH)₂–O in the ring Si(OH)₂O(SiH₂O)₃", "PBE0-D3(BJ)": 89.5, "r²SCAN-D4": 87.8, "LC-ωPBE-D3(BJ)": 87.8, "ωB97M-V in C-PCM": 97.5}, {"member": "Si(OH)₂–O in the ring Si(OH)₂O(SiH₂O)₄", "PBE0-D3(BJ)": 86.3, "r²SCAN-D4": 82.3, "LC-ωPBE-D3(BJ)": 84.2, "ωB97M-V in C-PCM": 94.5}]}]}